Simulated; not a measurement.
{"what": "One Ar atom of 25 eV hits bare Si₀.₅Ge₀.₅(100), with buckled dimers (p(2×2)), along the normal, as an ion from a plasma would", "aimed_at": "a point 0.1 Å from the highest atom, which is Ge", "series": "Other records change one of the energy, the projectile, the angle, the aim and the surface.", "method": "Born–Oppenheimer dynamics on r²SCAN forces from plane-wave PAW DFT in VASP, at a cutoff of 400 eV, with the PAW files Si_GW, Ge_d, H_GW and Ar_GW, the Γ point, Gaussian smearing of 0.08 eV and no dipole correction. Our script moved the atoms by velocity Verlet, with a varying time step. The slab was relaxed in r²SCAN, to forces of 0.04 eV/Å, and starts at rest, with no thermal or zero-point motion. The Ar arrives as a neutral atom with 25 eV far from the surface, and stands for an ion that has been neutralised on its way in. The atoms at the slab's back are on weak springs, with friction and a mass of at least 16 daltons, so that they take up the shock as a deep solid would. Atoms over 6.3 Å to the side of the first contact have a weaker friction, which takes up what would have spread sideways, unless the projectile has touched them or they're off their sites. Spin-polarised states are tried as atoms come loose. They're also tried every 70 steps while a bond is broken. If a trial's state is lower, and the atom or group that gains the moment is loose, that gets the difference back as motion, having been pulled back by too high a state. Otherwise the difference is lost. Whatever comes clear of the slab is taken out of the cell, and its energy is corrected for the rest of its way by calculating it and the slab apart. The run ends 60 fs after the last atom had 1 eV or was on its way out, or at a limit of time or steps. It goes on for up to 510 fs after the hardest collision while a halogen, or a projectile heavier than He, is driven in and most of the energy is potential, since it may then rebound. If a bond has changed, an atom other than H is over 2 Å from its place, or the slab has gained or lost an atom, it's then relaxed with its back held, which is a sudden quench.", "surface": "The slab was cut from the bulk crystal, with 7 atomic layers and an H-capped back. The lowest 2 layers and their H are held. The alloy is one random arrangement, with each layer half Ge and every dimer Si–Ge, whereas Ge gathers at a real face. For this impact it was repeated sideways, to 2 times the area. The cell is Ge₅₆Si₅₆H₃₂, over 245 Å², and 9.5 Å thick. Here only 64 atoms count as its back, and the rest are free.", "known_errors": "This is one trajectory, and no yield or mean. The first collision changes smoothly with the aim and the energy, but what leaves and what damage stays can change wholly with a shift of a few tenths of an Å, as a real surface's vibrations would bring. The surface is undamaged, where one under a plasma is soon disordered. The electrons stay in their ground state, so an ion's neutralisation energy and any heating of the electrons are left out. The usual cells' sizes and frictions were tested with the learned potential NEP89 and a ZBL repulsion, on 780 impacts of Ar at 25 to 75 eV on 13 surfaces, against cells of about 800 to 1,500 atoms, which for the amorphous ones were wider but no deeper. The projectile's fate was the same in 97%, and the energy that it kept differed by a mean 0.4% of the impact's. Where either cell lost an atom off its top, both lost as many in about 70%. The counts of broken bonds differed by 28% of their mean. This sort of impact hasn't been checked against measurements.", "depths": "Depths count down from the host's top, which is the highest atom of its own elements in the slab at rest, outside any loose molecule, and are negative above that. Bonds are judged by distance.", "first_atoms_near_the_line_of_flight_in_r²SCAN": [{"atom": "Ge", "depth_Å": 0.0, "off_the_line_by_Å": 0.09, "bonded_to": "2 Ge and 1 Si", "its_shortest_bond_Å": 2.46, "Bader_charge_e": 0.07}, {"atom": "Ge", "depth_Å": 1.72, "off_the_line_by_Å": 1.84, "bonded_to": "1 Ge and 3 Si", "its_shortest_bond_Å": 2.38, "Bader_charge_e": -0.32}, {"atom": "Si", "depth_Å": 4.48, "off_the_line_by_Å": 1.29, "bonded_to": "3 Ge and 1 Si", "its_shortest_bond_Å": 2.32, "Bader_charge_e": 0.34}, {"atom": "Ge", "depth_Å": 5.75, "off_the_line_by_Å": 0.78, "bonded_to": "2 Ge and 2 Si", "its_shortest_bond_Å": 2.36, "Bader_charge_e": -0.23}], "outcome_in_r²SCAN": "The Ar is reflected, and keeps 1.83 eV (7.3% of its energy). Nothing else leaves within 518 fs. Once relaxed, atoms of the slab that have moved by over 1 Å: 3 Ge and 2 Si (the deepest began 5.8 Å beneath the host's top), of which 1 took a like atom's place. The furthest move is 4.65 Å. Bonds between its remaining atoms that are broken: 5 Ge–Si, 3 Ge–Ge and 1 Si–Si. New ones: 7 Ge–Ge, 6 Ge–Si and 2 Si–Si (2.36 to 2.84 Å).", "the_trajectory_in_r²SCAN": {"fs": 518, "steps": 197, "the_projectile's_greatest_depth_Å": -1.27, "its_closest_approaches_Å": {"Ge": 1.49, "Si": 3.22}, "what_came_clear": [{"what": "Ar", "through": "the top", "clear_after_fs": 64, "kinetic_energy_far_away_eV": 1.83, "degrees_from_the_normal": 20, "turned_by_degrees": 160, "cost_of_the_rest_of_its_way_when_taken_out_eV": 0.03}], "greatest_kinetic_energy_of_one_of_the_slab's_atoms_eV": {"Si": {"in_the_trajectory": 5.61, "from_a_head-on_collision_of_two_free_atoms": 24.24}, "Ge": {"in_the_trajectory": 20.69, "from_a_head-on_collision_of_two_free_atoms": 22.89}}, "where_the_energy_is_at_the_end_eV": {"the_motion_of_all_that_left": 1.83, "the_motion_of_all_that_stayed": 3.57, "potential_energy": 10.13, "taken_up_by_friction": 9.59, "lost_by_the_total's_error": -0.12}, "some_steps": {"columns": ["fs", "the projectile's depth, Å", "its kinetic energy, eV", "its nearest atom, Å", "the slab's kinetic energy, eV", "the potential energy, eV"], "rows": [[1.2, -3.87, 25.0, "Ge 3.87", 0.0, 0.0], [7.1, -3.22, 24.87, "Ge 3.22", 0.0, 0.13], [13.1, -2.57, 24.1, "Ge 2.58", 0.0, 0.92], [19.2, -1.93, 20.54, "Ge 1.95", 0.11, 4.35], [26.6, -1.34, 4.02, "Ge 1.49", 5.36, 15.82], [31.3, -1.27, 0.23, "Ge 1.68", 16.47, 8.26], [54.6, -1.85, 1.84, "Si 3.90", 20.96, 2.32], [96.2, null, null, null, 12.56, 10.64], [515.4, null, null, null, 3.57, 10.17]]}}, "the_hardest_collision": {"about": "The step with the greatest force on the projectile, before anything had left. Its potential energy counts from the slab at rest and the projectile far away, and is a single point in each method on r²SCAN's structures. ", "fs": 26.6, "depth_Å": -1.34, "nearest_atom": "Ge", "distance_Å": 1.49, "r²SCAN_force_eV_per_Å": 56.7, "the_projectile's_kinetic_energy_eV": 4.02, "potential_energy_eV": {"r²SCAN": 15.81, "r²SCAN+rVV10": 15.67, "PBEsol": 15.12, "RPBE": 16.24}, "the_methods'_spread": "1.12 eV, which is 4% of the impact's energy"}, "afterwards": {"about": "The slab was relaxed in r²SCAN to forces of 0.06 eV/Å, which can leave a few tenths of an eV of strain. The lasting energy is that of this slab, and of each atom or group that was taken out, relaxed and at rest, over the untouched slab's and the free projectile's. The other methods' are single points on r²SCAN's structures. One k-point couples the damage to its periodic images, so each method's value includes +0.33 eV, by which a shifted 2×2 mesh changes r²SCAN's on the same structures.", "lasting_energy_eV (negative is downhill)": {"r²SCAN": 3.47, "r²SCAN+rVV10": 3.4, "PBEsol": 2.88, "RPBE": 3.05}, "methods_on_its_sign": "they agree", "starting_places_with_no_like_atom_within_1_Å": "2 Ge and 2 Si", "the_furthest_moves_of_over_1_Å": ["Ge from -0.07 -0.04 0.00 to -1.04 0.73 -4.48", "Ge from -3.85 3.47 -4.31 to -2.49 1.98 -2.60", "Ge from -2.48 2.09 -5.82 to -3.82 3.49 -4.37", "Si from -1.08 0.70 -4.48 to -2.48 2.10 -5.88", "Si from -1.87 1.35 -0.95 to -2.77 2.51 -0.14"]}, "starting_structure": {"about": "36 atoms at and beneath the first contact, relaxed in r²SCAN. All places are in Cartesian Å, with x and y from the aim, and z from the host's top. The line of flight crosses x = y = 0 at z = -0.04.", "cell": [[11.067, 11.067, 0.0], [-11.067, 11.067, 0.0], [0.0, 0.0, 23.5]], "r²SCAN_gap_on_these_k-points_eV": 0.59, "atoms": ["Ge -0.07 -0.04 0.00", "Ge -4.94 -1.30 -0.01", "Ge 6.13 -1.30 -0.01", "Ge 0.59 4.35 -0.07", "Ge 0.59 -6.72 -0.07", "Si 2.39 2.95 -0.92", "Si -3.12 -2.66 -0.94", "Si -1.87 1.35 -0.95", "Si 3.67 -4.19 -0.97", "Ge -4.02 0.54 -1.45", "Ge -0.96 -1.89 -1.46", "Ge 4.55 3.67 -1.48", "Si 1.58 -5.02 -1.54", "Si 1.58 6.05 -1.54", "Ge 1.63 0.84 -1.72", "Si -1.03 3.40 -1.74", "Si 4.50 -2.15 -1.75", "Si -3.92 -4.69 -1.75", "Ge 0.33 -3.45 -2.89", "Si -2.48 4.88 -2.92", "Ge -5.30 2.06 -2.92", "Ge 5.77 2.06 -2.92", "Si 3.08 -0.66 -2.97", "Ge -2.48 -0.66 -3.10", "Ge 3.03 4.87 -3.13", "Si 0.26 2.11 -3.23", "Si 1.71 -2.04 -4.30", "Ge -3.85 3.47 -4.31", "Ge -1.12 -4.81 -4.38", "Si 4.39 0.71 -4.41", "Si -1.08 0.70 -4.48", "Ge -3.92 -2.01 -4.57", "Ge 1.63 3.48 -4.58", "Ge 0.32 -0.71 -5.75", "Ge -2.48 2.09 -5.82", "Si 3.10 2.10 -5.85"]}, "run_times": ["r²SCAN relaxation in VASP (144 atoms): 4,425 s on 32 vCPUs (AMD EPYC).", "single points of a free atom or molecule in VASP, in several spin states (r²SCAN) (1 atoms): 32 s on 16 vCPUs (AMD EPYC).", "a leg of a r²SCAN trajectory in VASP, 3 runs (145 atoms): 6,068 to 7,378 s each on 32 vCPUs (AMD EPYC).", "single points in VASP (r²SCAN, r²SCAN+rVV10, PBEsol, RPBE), 3 runs (144 to 145 atoms): 629 to 2,005 s each on 32 vCPUs (AMD EPYC, Intel Xeon).", "single points of a free atom or molecule in VASP, in several spin states (r²SCAN, r²SCAN+rVV10, PBEsol, RPBE) (1 atoms): 54 s on 16 vCPUs (AMD EPYC).", "r²SCAN relaxation in VASP, after an impact (144 atoms): 6,887 s on 32 vCPUs (AMD EPYC).", "single point in VASP (r²SCAN), 2 runs (144 atoms): 846 to 3,433 s each on 32 vCPUs (AMD EPYC).", "r²SCAN single point in VASP, with Bader's charges by critic2 (144 atoms): 305 s on 32 vCPUs (AMD EPYC)."]}